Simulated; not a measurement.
{"series": "Adsorption of BCl3 on GaN(10-10)", "what_changes": "how the surface is ended", "about": "These values are gathered from the members' own records, and the series may have further members that aren't given here. A pair of members is compared in the methods that have both. The methods disagree on it if two put it in opposite orders, each by more than any stated margin, and it's otherwise too close to tell if one is within that margin. Signs are counted likewise. A percentage is null where the mean size is within the margin. Agreement between methods doesn't show that they're right.", "quantities": [{"quantity": "adsorption energy, in eV", "methods_and_checks": ["Plane-wave PAW DFT, with one adsorbate in a periodic slab's cell. A learned potential proposed the poses, r²SCAN+rVV10 relaxed the best, and the other functionals took its lowest structure, which they relaxed again on metals and left as it was elsewhere, so another form may be lower in them. Each value is for the lowest structure found in which the adsorbate stays whole, counted from the clean slab and the free adsorbate, and is negative for binding. A member that reacted in every start, or in effect in its lowest structure, is missing. Reactions weren't searched for and no barrier was calculated, so a member with no remark on a lower product may be only metastable too. Members can also differ in their cell, as each one's coverage shows, and unlike surfaces in their slab's thickness and in how fully they're ended."], "members": [{"member": "bare GaN(10-10)", "note": "1.0 per nm²; Cl partly bonded to the surface's Ga at 2.84 Å; the search also met a lower product of a reaction, at -3.29 eV in r²SCAN+rVV10; its class is unchecked against measurements", "r²SCAN+rVV10": -0.65, "rev-vdW-DF2": -0.5, "RPBE-D3": -0.46, "HSE06-D3": -0.73, "ωB97M-V": -0.71}, {"member": "GaN(10-10), with one F on each top Ga and one H on each top N", "note": "1.0 per nm²; no bond to the surface; the search also met a lower product of a reaction, at -1.45 eV in r²SCAN+rVV10; its class is unchecked against measurements", "r²SCAN+rVV10": -0.53, "rev-vdW-DF2": -0.41, "RPBE-D3": -0.42, "HSE06-D3": -0.53, "ωB97M-V": -0.57}, {"member": "GaN(10-10), with one NH₂ on each top Ga and one H on each top N", "note": "1.0 per nm²; B bonded to the surface's N at 1.57 Å, hydrogen-bonded; its class is unchecked against measurements", "r²SCAN+rVV10": -1.97, "rev-vdW-DF2": -1.76, "RPBE-D3": -1.82, "HSE06-D3": -2.08, "ωB97M-V": -2.06}, {"member": "GaN(10-10), with one OH on each top Ga and one H on each top N", "note": "1.0 per nm²; B bonded to the surface's O at 1.37 Å, hydrogen-bonded, with 1 O–H bond of the slab opened; the search also met a lower product of a reaction, at -1.93 eV in r²SCAN+rVV10; its class is unchecked against measurements", "r²SCAN+rVV10": -1.73, "rev-vdW-DF2": -1.54, "RPBE-D3": -1.35, "HSE06-D3": -1.78, "ωB97M-V": -1.71}], "agreement": {"margin": 0.05, "all methods": {"on_each_member's_sign": {"agree": 4, "disagree": 0}, "on_each_pair's_order": {"agree": 5, "disagree": 0, "too_close_to_tell": 1}}, "rev-vdW-DF2 against r²SCAN+rVV10": {"on_each_member's_sign": {"agree": 4, "disagree": 0}, "on_each_pair's_order": {"agree": 6, "disagree": 0}, "mean_difference": 0.167, "mean_absolute_difference_as_percent_of_the_mean_size": 13.7, "mean_absolute_difference_in_changes_between_members_as_percent_of_their_mean_size": 5.7}, "RPBE-D3 against r²SCAN+rVV10": {"on_each_member's_sign": {"agree": 4, "disagree": 0}, "on_each_pair's_order": {"agree": 5, "disagree": 0, "too_close_to_tell": 1}, "mean_difference": 0.207, "mean_absolute_difference_as_percent_of_the_mean_size": 17.0, "mean_absolute_difference_in_changes_between_members_as_percent_of_their_mean_size": 15.7}, "HSE06-D3 against r²SCAN+rVV10": {"on_each_member's_sign": {"agree": 4, "disagree": 0}, "on_each_pair's_order": {"agree": 6, "disagree": 0}, "mean_difference": -0.06, "mean_absolute_difference_as_percent_of_the_mean_size": 4.9, "mean_absolute_difference_in_changes_between_members_as_percent_of_their_mean_size": 6.7}, "ωB97M-V against r²SCAN+rVV10": {"on_each_member's_sign": {"agree": 4, "disagree": 0}, "on_each_pair's_order": {"agree": 6, "disagree": 0}, "mean_difference": -0.0425, "mean_absolute_difference_as_percent_of_the_mean_size": 4.3, "mean_absolute_difference_in_changes_between_members_as_percent_of_their_mean_size": 6.5}}}]}